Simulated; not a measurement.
{"formula": "Rb2Rh(IO3)6", "space_group": "R-3", "property": "orbital make-up of the electronic states", "method": {"name": "r²SCAN, with Löwdin's projections of the states", "program": "our DFT code", "known_error": "In our tests on 61 crystals, our DFT code and VASP agreed within 0.05 eV on a centre and 1 point on a share nine times in ten, but another choice of orbitals often changes a share by 10 to 60% of itself, and typically moves a centre by 0.1 eV, or by 0.3 for an early metal's d and 0.7 for a metal's p."}, "notes": ["Our DFT code projects the states on free atoms' orbitals, made orthogonal by Löwdin's method, and our own script averages over energy, so counts and shares are approximate.", "A shell's centre is the mean energy of the middle 80% of its filled states, over all its element's atoms, and its marks are the means around their 10% and 90% points. Its count includes its share of the bonds, so a formally empty shell has one too.", "What a shell has below the lowest energy that is counted, as in the 2s bands of N, O and F, is left out, so its count can be short.", "Energies are from the valence-band top, and states are counted down to −12 eV, or −17 for Rb 4p. A shell may have gaps between its marks, so its centre is a mean and needn't be a level. Weight in a distant band can pull a mark far out, and the centre too.", "The shares of the highest filled and the lowest empty state are means over any states that are degenerate with them. Those within 0.3 eV can differ, since a flatter band nearby can outweigh that state.", "The rest of the states lies in shells that aren't named, such as most elements' outer s, or in no orbital, as between the atoms. Most metals' empty p shells aren't projected on, so their neighbours' counts and shares take in part of that weight.", "These states are calculated without spin–orbit coupling, which would split I 5p and Rb 4p.", "The remaining notes are on the crystal's structure and ground state.", "The magnetic orders were compared without spin–orbit coupling, which is strong on Rh, and can change which is lowest.", "r²SCAN can choose the wrong magnetic order, or give one to a crystal that really has none."], "caution": "The crystal's structure or ground state is in some doubt; see the notes after the results.", "values": {"filled_shells": {"Rb 4p": {"electrons_per_atom": 6.0, "centre_eV": -8.55, "lower_mark_eV": -8.8, "upper_mark_eV": -8.2}, "Rh 4d": {"electrons_per_atom": 6.9, "centre_eV": -3.06, "lower_mark_eV": -6.6, "upper_mark_eV": -0.1}, "I 5p": {"electrons_per_atom": 2.2, "centre_eV": -5.41, "lower_mark_eV": -7.7, "upper_mark_eV": -2.4}, "O 2p": {"electrons_per_atom": 4.9, "centre_eV": -2.78, "lower_mark_eV": -6.2, "upper_mark_eV": -1.0}}, "shares_within_0.3_eV_of_the_valence_band_top_percent": {"O 2p": 49, "Rh 4d": 42, "I 5p": 5, "the rest": 5}, "shares_within_0.3_eV_of_the_conduction_band_bottom_percent": {"Rh 4d": 57, "O 2p": 39, "I 5p": 1, "the rest": 3}, "shares_of_the_highest_filled_state_percent": {"O 2p": 46, "Rh 4d": 44, "I 5p": 4, "the rest": 5}, "shares_of_the_lowest_empty_state_percent": {"Rh 4d": 57, "O 2p": 39, "I 5p": 1, "the rest": 3}}, "structure": {"cell": {"a": 11.422, "c": 11.476}, "sites": [["Rb", "6c", 0, 0, 0.3317], ["Rh", "3a", 0, 0, 0], ["I", "18f", 0.023, 0.414, 0.7743], ["O", "18f", 0.0483, 0.5713, 0.3616], ["O", "18f", 0.0625, 0.5352, 0.1231], ["O", "18f", 0.0872, 0.1605, 0.103]], "relaxed_in": "r²SCAN", "starting_structure": "a guess, made by putting other elements into another crystal's structure, and relaxing or resizing it with learned potentials"}, "ground_state": {"method": "r²SCAN", "program": "our DFT code", "energy_above_hull_meV_per_atom": 0, "magnetic_order": "antiferromagnetic"}, "notes_on_the_results": {"notes": ["The highest energy at which Rb 4p holds most of the states is −8.45 eV, and the next band begins 1.10 eV above that.", "The remaining notes are on the crystal's structure and ground state.", "The spins lie 7.6 Å or more apart and hardly couple, so they would be paramagnetic at all but the lowest temperatures.", "The ground state's band edges weren't searched for again with spin–orbit coupling, so its gap with that may be too wide.", "Without a U, the gap in r²SCAN of a compound with moments on an open d shell can be several times too narrow."]}, "run_times": {"this_property": ["Our DFT code, r²SCAN single point with density of states (54 atoms, 4×4×4 k-mesh, 6×6×6 k-mesh for the density of states, spin-polarised): 2.9 min on 16 vCPUs (AMD EPYC)."]}}